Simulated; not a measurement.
{"formula": "Cs2Hg3Br8", "space_group": "Cm", "property": "Bader charges", "method": {"name": "r²SCAN+rVV10, with Bader's analysis of the density", "program": "our DFT code", "known_error": "In our tests on over 100 crystals, our DFT code's and VASP's mean charges of an element differed by 0.01 e in the median, and by about 0.3 e at most, in perchlorates, where our DFT code's match a calculation with all the electrons."}, "notes": ["Sites are numbered by element in the order of the structure's list, and are given only where an element's atoms differ by 0.05 e or more.", "A Bader charge is not an oxidation state: in a salt it's usually smaller, and in an alloy it also counts how the atoms share the space.", "Our own script averages the atoms' charges, and gives any maximum of the density on a bond between two like atoms of a non-metal or metalloid to those atoms.", "The values leave out spin–orbit coupling.", "The remaining notes are on the crystal's structure and ground state.", "The gap of a halide in r²SCAN+rVV10 is typically 25 to 35% too narrow, by our tests.", "With spin–orbit coupling a gap in r²SCAN+rVV10 is usually too narrow, so it needn't be nearer the real one than the gap without."], "caution": "The crystal's structure or ground state is in some doubt; see the notes after the results.", "values": {"mean_charges_e": {"Cs": 0.86, "Hg": 0.66, "Br": -0.46}, "charges_of_unlike_sites_e": {"Br1": -0.45, "Br2": -0.44, "Br3": -0.43, "Br4": -0.47, "Br5": -0.5}, "mean_basin_volumes_Å3": {"Cs": 38.7, "Hg": 26.0, "Br": 38.6}}, "structure": {"cell": {"a": 6.766, "b": 20.751, "c": 7.149, "beta": 108.52}, "sites": [["Cs", "4b", 0, 0.1301, 0], ["Hg", "2a", 0.2024, 0, 0.5562], ["Hg", "4b", 0.386, 0.1921, 0.6294], ["Br", "2a", 0.3436, 0, 0.9251], ["Br", "2a", 0.8725, 0, 0.2711], ["Br", "4b", 0.4663, 0.0925, 0.4478], ["Br", "4b", 0.4555, 0.3084, 0.492], ["Br", "4b", 0.5036, 0.1955, 1.0069]], "relaxed_in": "r²SCAN+rVV10", "starting_structure": "a guess, made by putting other elements into another crystal's structure, and relaxing or resizing it with learned potentials"}, "ground_state": {"method": "r²SCAN+rVV10", "program": "our DFT code", "energy_above_hull_meV_per_atom": 30, "magnetic_order": "none"}, "notes_on_the_results": {"notes": ["The basins leave out 2% of the cell, where the density is under 0.001 electrons per bohr³.", "The remaining notes are on the crystal's structure and ground state.", "The crystal's relaxation moved far from the starting structure."]}, "run_times": {"this_property": ["Our DFT code, r²SCAN+rVV10 single point with Bader charges (13 atoms, 108 k-points): 28 s on 16 vCPUs (Intel Xeon)."]}}